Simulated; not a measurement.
{"formula": "Zr3SnO4F6", "space_group": "Fm-3m", "property": "effective masses", "method": {"name": "r²SCAN without spin–orbit coupling or phonons, as the bare bands' conductivity masses, averaged over each edge's carriers at 300 K", "program": "The DFT code and BoltzTraP2 26.3.1", "known_error": "In our tests against HSE06 with spin–orbit coupling, r²SCAN's mean masses were 8% off for the electrons of 12 semiconductors and 13% off for the holes of nine, which were mostly too light."}, "notes": ["The distance to the next band is the least at one k-point, among the states within 0.1 eV of the edge.", "Spin–orbit coupling on its heavy atoms can change the masses markedly.", "The remaining notes are on the crystal's structure and ground state.", "The gap in r²SCAN is typically 20 to 30% too narrow, by our tests."], "structure": {"cell": {"a": 10.917}, "sites": [["Zr", "24e", 0.2764, 0, 0], ["Sn", "8c", 0.25, 0.25, 0.25], ["O", "32f", 0.3831, 0.3831, 0.3831], ["F", "48h", 0, 0.1639, 0.1639]], "relaxed_in": "r²SCAN", "starting_structure": "a guess, made by putting other elements into another crystal's structure, and relaxing or resizing it with learned potentials"}, "values": {"electron_mass_mₑ": 1.3, "electron_density_of_states_mass_mₑ": 3.3, "effective_density_of_conduction_states_at_300_K_per_cm3": 1.5e+20, "conduction_bottom_at": "X", "distance_to_the_next_conduction_band_eV": 0.65, "hole_mass_mₑ": 0.85, "hole_density_of_states_mass_mₑ": 0.84, "effective_density_of_valence_states_at_300_K_per_cm3": 1.9e+19, "valence_top_at": "Γ", "distance_to_the_next_valence_band_eV": 2.14}, "ground_state": {"method": "r²SCAN", "program": "dft", "energy_above_hull_meV_per_atom": 0, "magnetic_order": "none"}, "run_times": {"this_property": ["r²SCAN single point with band energies (28 atoms, 3×3×3 k-mesh, bands at 16 k-points): 16 s on 4 vCPUs (AMD EPYC).", "r²SCAN single point with band energies, 4 runs (28 atoms, 3×3×3 k-mesh): from 20 s (bands at 118 k-points) to 33 s (bands at 320 k-points) on 16 vCPUs (AMD EPYC), summing to 1.8 min.", "BoltzTraP2, band interpolation and Boltzmann transport (28 atoms, 2 bands, 190 irreducible k-points): 3 s on 4 vCPUs (Intel Xeon).", "Together these used 31 vCPU-minutes."]}}